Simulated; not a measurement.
{"material": "P-4m2 AlGaAs₂(100) [zincblende (110)] on I4/mmm Ba₂PbO₄(001)", "family": "junctions of semiconductors and insulators", "design": {"substrate": "Ba2PbO4", "film": "AlGaAs2", "fit": 1}, "method": "One abrupt interface between two stoichiometric slabs in vacuum, at 0 K, with the film strained to the substrate. Indices are on the axes of each space group's standard setting. Each crystal was relaxed beforehand in r²SCAN+rVV10 in VASP. The learned potential PET-MAD ranked its faces and endings, and with D3 chose the arrangement, and but for magnetic metals and some other magnets set the film's thinning and inner displacements and each slab's far face, which DFT holds as they are. r²SCAN+rVV10 in our DFT code (PAW, 480 eV, dipole correction) relaxed up to 6 Å on each side of the interface, and the same atoms of each slab alone, for up to three pairs of endings. The values are those of the pair with the highest work of separation less the cost of its two cuts, which is the potential's less what the bare slabs gain in DFT. Band edges are those of the unstrained bulk crystals in HSE06, plus any spin–orbit shift from r²SCAN in VASP, lined up by the atoms' potentials in each slab's middle, and followed to the interface along any field there.", "check_against_measurements": {"summary": "The valence offsets were compared with published measurements on 103 pairs, whatever face was measured, and the conduction offsets on 40, many of them derived from measured gaps. They were 0.91 and 0.93 eV off (root mean square). Half of the valence offsets were within 0.38 eV, but 19 missed by over 1 eV, and the worst by 3.9 eV. Sorted afterwards, those with a face that is said to be made neutral by a partly filled plane, or with a warning of a field, did no better than predicting no change, and those with a gap of over 6 eV were about 1.2 eV off. The work and the dipole are unchecked. About a fifth of the library was added after this comparison: most of its magnets, ordered alloys and semimetals, every crystal of over 24 atoms, and those with Pr, Nd or a noble gas.", "properties": {"valence offset": {"bar": "missed, with a mean error in a change of 0.92 eV, against a bar of 0.35 and 1.76 for predicting no change", "least_change_taken_as_resolved": "0.95 eV"}, "conduction offset": {"bar": "missed, with a mean error in a change of 0.70 eV, against a bar of 0.35 and 1.42 for predicting no change", "least_change_taken_as_resolved": "0.95 eV"}}}, "known_limit": "Our DFT code often warns that a k-mesh, which is shifted off Γ, lacks the crystal's symmetry. For 107 bulk crystals with that warning, the HSE06 gaps were within 0.1 eV of VASP's. Its effect on the slabs is untested.", "warnings": ["Under this face, AlGaAs₂'s ordered cell has planes with unlike shares of Ga and Al, where a random alloy's are alike. So its bare levels and the values belong to this ordering and ending, and needn't be the alloy's.", "AlGaAs₂ is a small ordered cell, which stands for a crystal whose mixed atoms are usually disordered. Its gap and band edges may differ from a random one's by a few tenths of an eV.", "Nothing tests how far the two crystals would react in time, or whether this interface could be grown. Other faces, endings or oxygen contents can give very different values."], "caution": "Some of these results are doubtful; see the notes after them.", "substrate": {"formula": "Ba2PbO4", "space_group": "I4/mmm", "lattice_lengths_A": [4.31, 4.31, 13.245], "face": "(001)", "cells_in_the_ending": 1, "outer_planes_before_relaxing": "BaO, PbO₂ at 2.2 Å", "on_the_relaxed_bare_face": "each element's outermost atom lies at a depth of 0.0 Å for O, 0.2 Å for Ba and 2.1 Å for Pb", "hse06_gap_eV": 2.41, "r2scan_rvv10_gap_without_spin_orbit_coupling_eV": 1.74, "spin_orbit_coupling_included": true, "bare_ionisation_energy_eV": 4.86, "bare_electron_affinity_eV": 2.45}, "film": {"formula": "AlGaAs2", "space_group": "P-4m2", "lattice_lengths_A": [3.996, 3.996, 5.672], "face": "(100)", "cells_in_the_ending": 1, "outer_planes_before_relaxing": "AlAs, GaAs at 2.0 Å", "on_the_relaxed_bare_face": "each element's outermost atom lies at a depth of 0.0 Å for As, 0.7 Å for Al and 2.1 Å for Ga", "note": "The lattice lengths are the unstrained crystal's, and the bare levels the strained film's.", "hse06_gap_eV": 1.75, "r2scan_rvv10_gap_without_spin_orbit_coupling_eV": 1.46, "spin_orbit_coupling_included": true, "bare_ionisation_energy_eV": 5.38, "bare_electron_affinity_eV": 3.63}, "fit": "5 cells of AlGaAs₂(100) on 6 of Ba₂PbO₄(001), with [02-1] along [2-10], in 111.5 Å² and 246 atoms; the film is strained by +2.0% and −3.5% in the plane and +0.0% along its normal", "values": {"valence_offset_eV": 1.52, "conduction_offset_eV": 0.86, "work_of_separation_J_per_m2": 0.72, "shortest_distance_across_A": 1.7, "interface_dipole_eV": 2.04, "alignment": "staggered (type II), with the lower conduction edge in Ba₂PbO₄ and the higher valence edge in AlGaAs₂"}, "standard_errors": {}, "definitions": {"valence_offset_eV": "The film's valence edge less the substrate's.", "conduction_offset_eV": "The film's conduction edge less the substrate's.", "work_of_separation_J_per_m2": "The energy to part the interface into two relaxed slabs, with the film still strained.", "shortest_distance_across_A": "The shortest distance between an atom of the substrate and one of the film.", "interface_dipole_eV": "How far joining raises the film's levels against the substrate's, from where a common vacuum level puts them."}, "search": ["the learned potential PET-MAD, with D3's dispersion, relaxed 32 placings of 2 pairs of endings, and has a work of separation of 0.75 J/m² for this one", "Ba₂PbO₄ ends, before relaxing and in one cell of its face, in BaO, PbO₂ at 2.2 Å", "AlGaAs₂ ends, before relaxing and in one cell of its face, in AlAs, GaAs at 2.0 Å", "AlGaAs₂'s indices are on its ordered cell's axes, and its (100) is the (110) face of its parent zincblende"], "other_endings": ["in the same DFT with AlGaAs₂ ending in GaAs, AlAs at 2.0 Å, which ranks 0.15 J/m² behind: valence offset +1.28 eV, conduction offset +0.62 eV, dipole +1.91 eV and work of separation 0.57 J/m², with a bare ionisation energy of 5.49 eV for AlGaAs₂ and Ga–O nearest across (its joined cell's furthest atom, of O, moved 1.86 Å; less sure, for a rearranged joined cell and the start of a reaction or of mixing)"], "bonding": "shortest distance across 1.70 Å (Al–O, the film's atom first); contacts within 1.17 times their covalent radii and 0.7 Å of both atoms' shortest: Al–O 0.9 per nm² at 1.70 Å, As–Ba 4.5 per nm² at 3.28–3.65 Å, Al–Ba 0.9 per nm² at 3.88 Å", "structure": {"cell_A": [[4.31, 8.621, 0.0], [-8.621, 8.621, 0.0], [0.0, 0.0, 56.0]], "symbols": "O Ba Pb O O Ba O O Ba Pb O O Ba O O Ba Pb O O Ba O O Ba Pb O O Ba O O Ba Pb O O Ba O O Ba Pb O O Ba O O Ba Pb O O Ba O O Ba Pb O O Ba O O Ba Pb O O Ba O O Ba Pb O O Ba O O Ba Pb O O Ba O O Ba Pb O O Ba O O Ba Pb O O Ba O O Ba Pb O O Ba O O Ba Pb O O Ba O O Ba Pb O O Ba O O Ba Pb O O Ba O O Ba Pb O O Ba O Ga As Al As Ga As Al As Ga As Al As Ga As Al As Ga As Al As Ga As Al As Ga As Al As Ga As Al As Ga As Al As Ga As Al As Ga As Al As Ga As Al As Ga As Al As Ga As Al As Ga As Al As Ga As Al As Ga As Al As Ga As Al As Ga As Al As Ga As Al As Ga As Al As Ga As Al As Ga As Al As Ga As Al As Ga As Al As Ga As Al As Ga As Al As Ga As Al As Ga As Al As Ga As Al As", "substrate_atoms": 126, "positions_from_the_learned_potential_A": [[-0.01, 12.93, 6.63], [-2.16, 6.46, 6.85], [-0.0, 8.62, 8.75], [-2.16, 8.62, 8.75], [-0.01, 6.47, 8.74], [-2.16, 6.46, 10.68], [-0.0, 8.63, 10.91], [-2.16, 6.47, 13.21], [-0.0, 8.62, 13.45], [-2.16, 6.47, 15.37], [-0.0, 6.47, 15.37], [-2.16, 8.62, 15.37], [-4.31, 4.31, 17.29], [-2.16, 6.47, 17.53], [-4.07, 4.5, 19.77], [-2.17, 6.49, 20.08], [-0.03, 12.89, 21.86], [-2.09, 4.35, 22.15], [-4.33, 6.44, 22.09], [-2.3, 6.36, 24.17], [-0.14, 9.08, 24.08], [-4.32, 8.62, 6.63], [-2.16, 10.77, 6.85], [-0.0, 12.93, 8.75], [-2.16, 12.93, 8.75], [-0.01, 10.78, 8.74], [-2.16, 10.77, 10.68], [-4.31, 4.32, 10.91], [-2.16, 10.78, 13.21], [-0.0, 12.93, 13.45], [-2.16, 10.78, 15.37], [-0.0, 10.78, 15.37], [-2.16, 12.93, 15.37], [-4.31, 8.62, 17.29], [-2.16, 10.78, 17.53], [-4.28, 8.6, 19.84], [-2.24, 10.69, 20.06], [-4.28, 8.6, 22.02], [-2.15, 8.61, 21.91], [-4.31, 10.79, 22.07], [-2.2, 10.8, 23.97], [-0.24, 12.68, 23.94], [-4.32, 12.93, 6.63], [-2.16, 15.08, 6.85], [-4.31, 8.62, 8.75], [-6.47, 8.62, 8.75], [-4.32, 6.47, 8.74], [-2.16, 15.08, 10.68], [-4.31, 8.63, 10.91], [-6.47, 6.47, 13.21], [-4.31, 8.62, 13.45], [-2.16, 15.09, 15.37], [-4.31, 6.47, 15.37], [-6.47, 8.62, 15.37], [-4.31, 12.93, 17.29], [-2.16, 15.09, 17.53], [-4.67, 12.82, 19.83], [-6.4, 6.53, 20.06], [-4.34, 12.95, 21.94], [-2.19, 12.93, 21.59], [-4.34, 15.11, 21.69], [-2.1, 14.98, 23.91], [-4.34, 8.67, 24.15], [4.3, 8.62, 6.63], [-6.47, 10.77, 6.85], [-4.31, 12.93, 8.75], [2.15, 4.31, 8.75], [-4.32, 10.78, 8.74], [-6.47, 10.77, 10.68], [-4.31, 12.94, 10.91], [-6.47, 10.78, 13.21], [-4.31, 12.93, 13.45], [-6.47, 10.78, 15.37], [-4.31, 10.78, 15.37], [2.16, 4.31, 15.37], [-8.62, 8.62, 17.29], [-6.47, 10.78, 17.53], [-0.07, 0.28, 19.87], [-6.45, 10.76, 20.06], [-8.6, 8.65, 22.01], [-6.44, 8.66, 21.86], [-0.0, 2.24, 22.38], [-6.37, 10.5, 24.01], [-4.08, 13.18, 24.01], [-0.01, 4.31, 6.63], [2.15, 6.46, 6.85], [4.31, 8.62, 8.75], [2.15, 8.62, 8.75], [-4.32, 15.09, 8.74], [2.15, 6.46, 10.68], [-0.0, 0.01, 10.91], [2.16, 6.47, 13.21], [4.31, 8.62, 13.45], [2.16, 6.47, 15.37], [-4.31, 15.09, 15.37], [2.16, 8.62, 15.37], [0.0, 4.31, 17.29], [2.16, 6.47, 17.53], [0.11, 4.36, 19.86], [2.15, 6.48, 20.05], [0.03, 4.35, 21.97], [2.09, 4.3, 22.49], [0.03, 6.4, 22.59], [2.47, 6.61, 24.06], [-4.04, 16.91, 24.07], [-0.01, 8.62, 6.63], [2.15, 10.77, 6.85], [-0.0, 4.31, 8.75], [-2.16, 4.31, 8.75], [-0.01, 2.16, 8.74], [2.15, 10.77, 10.68], [-0.0, 4.32, 10.91], [-2.16, 2.16, 13.21], [-0.0, 4.31, 13.45], [2.16, 10.78, 15.37], [-0.0, 2.16, 15.37], [-2.16, 4.31, 15.37], [0.0, 8.62, 17.29], [2.16, 10.78, 17.53], [0.07, 8.27, 19.91], [-2.1, 2.15, 20.07], [-0.0, 8.59, 22.05], [2.18, 8.58, 22.18], [0.04, 10.75, 21.55], [1.89, 10.9, 23.99], [-1.4, 4.31, 25.49], [-3.81, 5.0, 48.66], [-7.58, 8.23, 49.37], [-7.02, 7.12, 47.25], [-4.64, 6.66, 47.12], [-3.99, 5.36, 45.12], [-7.63, 8.34, 45.17], [-7.02, 7.1, 43.15], [-4.63, 6.65, 43.15], [-3.99, 5.38, 41.15], [-7.64, 8.37, 41.15], [-7.02, 7.1, 39.16], [-4.63, 6.65, 39.16], [-3.99, 5.38, 37.16], [-7.64, 8.37, 37.16], [-7.02, 7.1, 35.16], [-4.63, 6.65, 35.16], [-3.99, 5.38, 33.16], [-7.64, 8.37, 33.16], [-6.99, 7.09, 31.21], [-4.61, 6.63, 31.14], [-3.95, 5.36, 29.1], [-7.65, 8.39, 29.25], [-2.55, 15.35, 27.71], [-4.59, 6.55, 27.02], [-6.39, 10.17, 48.66], [-1.54, 4.78, 49.37], [-0.99, 3.67, 47.25], [1.4, 3.21, 47.12], [-6.57, 10.53, 45.12], [-1.6, 4.89, 45.17], [-0.98, 3.65, 43.15], [1.4, 3.2, 43.15], [-6.58, 10.55, 41.15], [-1.61, 4.92, 41.15], [-0.98, 3.65, 39.16], [1.4, 3.2, 39.16], [-6.58, 10.55, 37.16], [-1.61, 4.92, 37.16], [-0.98, 3.65, 35.16], [1.4, 3.2, 35.16], [-6.58, 10.55, 33.16], [-1.61, 4.92, 33.16], [-0.98, 3.68, 31.13], [1.4, 3.2, 31.17], [-6.61, 10.59, 29.12], [-1.59, 4.87, 29.08], [-0.98, 3.65, 26.99], [1.43, 3.1, 27.06], [-0.36, 6.72, 48.66], [-4.13, 9.95, 49.37], [-3.57, 8.84, 47.25], [-1.19, 8.38, 47.12], [-0.54, 7.08, 45.12], [-4.18, 10.06, 45.17], [-3.57, 8.83, 43.15], [-1.18, 8.37, 43.15], [-0.54, 7.1, 41.15], [-4.19, 10.1, 41.15], [-3.57, 8.83, 39.16], [-1.18, 8.37, 39.16], [-0.54, 7.1, 37.16], [-4.19, 10.1, 37.16], [-3.57, 8.83, 35.16], [-1.18, 8.37, 35.16], [-0.54, 7.1, 33.16], [-4.19, 10.1, 33.16], [-3.56, 8.82, 31.18], [-1.17, 8.36, 31.15], [-0.62, 7.09, 29.09], [-4.21, 10.13, 29.19], [-3.39, 8.52, 27.6], [-1.11, 8.23, 26.93], [-2.94, 11.9, 48.66], [1.91, 6.5, 49.37], [2.46, 5.39, 47.25], [-3.78, 13.55, 47.12], [-3.12, 12.26, 45.12], [1.85, 6.61, 45.17], [2.47, 5.38, 43.15], [-3.77, 13.54, 43.15], [-3.13, 12.27, 41.15], [1.84, 6.65, 41.15], [2.47, 5.38, 39.16], [-3.77, 13.54, 39.16], [-3.13, 12.27, 37.16], [1.84, 6.65, 37.16], [2.47, 5.38, 35.16], [-3.77, 13.54, 35.16], [-3.13, 12.27, 33.16], [1.84, 6.65, 33.16], [2.46, 5.38, 31.18], [-3.77, 13.54, 31.17], [-3.12, 12.32, 29.11], [1.81, 6.67, 29.2], [-5.93, 13.6, 27.72], [-3.68, 13.39, 26.92], [3.09, 8.45, 48.66], [-0.68, 11.68, 49.37], [-0.12, 10.56, 47.25], [2.26, 10.11, 47.12], [2.91, 8.81, 45.12], [-0.73, 11.79, 45.17], [-0.12, 10.55, 43.15], [2.26, 10.09, 43.15], [2.9, 8.83, 41.15], [-0.74, 11.82, 41.15], [-0.12, 10.55, 39.16], [2.26, 10.09, 39.16], [2.9, 8.83, 37.16], [-0.74, 11.82, 37.16], [-0.12, 10.55, 35.16], [2.26, 10.09, 35.16], [2.9, 8.83, 33.16], [-0.74, 11.82, 33.16], [-0.12, 10.55, 31.18], [2.27, 10.11, 31.19], [2.9, 8.85, 29.17], [-0.74, 11.81, 29.16], [0.13, 10.15, 27.62], [2.42, 9.93, 27.08]], "relaxed_positions_A": [[-0.01, 12.93, 6.63], [-2.16, 6.46, 6.85], [-0.0, 8.62, 8.75], [-2.16, 8.62, 8.75], [-0.01, 6.47, 8.74], [-2.16, 6.46, 10.68], [-0.0, 8.63, 10.91], [-2.16, 6.47, 13.21], [0.0, 8.62, 13.45], [-2.16, 6.47, 15.37], [0.0, 6.47, 15.37], [-2.16, 8.62, 15.37], [-4.31, 4.31, 17.29], [-2.16, 6.47, 17.53], [-4.08, 4.52, 19.78], [-2.17, 6.48, 20.1], [-0.03, 12.89, 21.86], [-2.09, 4.35, 22.13], [-4.34, 6.44, 22.09], [-2.31, 6.34, 24.16], [-0.11, 9.08, 24.06], [-4.32, 8.62, 6.63], [-2.16, 10.77, 6.85], [-0.0, 12.93, 8.75], [-2.16, 12.93, 8.75], [-0.01, 10.78, 8.74], [-2.16, 10.77, 10.68], [-4.31, 4.32, 10.91], [-2.16, 10.78, 13.21], [0.0, 12.93, 13.45], [-2.16, 10.78, 15.37], [0.0, 10.78, 15.37], [-2.16, 12.93, 15.37], [-4.31, 8.62, 17.29], [-2.16, 10.78, 17.53], [-4.28, 8.58, 19.84], [-2.25, 10.68, 20.08], [-4.28, 8.6, 22.03], [-2.15, 8.62, 21.93], [-4.31, 10.78, 22.02], [-2.19, 10.78, 23.96], [-0.23, 12.7, 23.94], [-4.32, 12.93, 6.63], [-2.16, 15.08, 6.85], [-4.31, 8.62, 8.75], [-6.47, 8.62, 8.75], [-4.32, 6.47, 8.74], [-2.16, 15.08, 10.68], [-4.31, 8.63, 10.91], [-6.47, 6.47, 13.21], [-4.31, 8.62, 13.45], [-2.16, 15.09, 15.37], [-4.31, 6.47, 15.37], [-6.47, 8.62, 15.37], [-4.31, 12.93, 17.29], [-2.16, 15.09, 17.53], [-4.67, 12.82, 19.83], [-6.39, 6.54, 20.07], [-4.34, 12.94, 21.93], [-2.18, 12.92, 21.6], [-4.34, 15.11, 21.72], [-2.12, 14.96, 23.91], [-4.34, 8.7, 24.15], [4.3, 8.62, 6.63], [-6.47, 10.77, 6.85], [-4.31, 12.93, 8.75], [2.15, 4.31, 8.75], [-4.32, 10.78, 8.74], [-6.47, 10.77, 10.68], [-4.31, 12.94, 10.91], [-6.47, 10.78, 13.21], [-4.31, 12.93, 13.45], [-6.47, 10.78, 15.37], [-4.31, 10.78, 15.37], [2.16, 4.31, 15.37], [-8.62, 8.62, 17.29], [-6.47, 10.78, 17.53], [-0.05, 0.26, 19.86], [-6.46, 10.77, 20.08], [-8.6, 8.64, 22.0], [-6.44, 8.65, 21.88], [-0.01, 2.23, 22.33], [-6.36, 10.5, 24.0], [-4.09, 13.14, 23.99], [-0.01, 4.31, 6.63], [2.15, 6.46, 6.85], [4.31, 8.62, 8.75], [2.15, 8.62, 8.75], [-4.32, 15.09, 8.74], [2.15, 6.46, 10.68], [-0.0, 0.01, 10.91], [2.16, 6.47, 13.21], [4.31, 8.62, 13.45], [2.16, 6.47, 15.37], [-4.31, 15.09, 15.37], [2.16, 8.62, 15.37], [0.0, 4.31, 17.29], [2.16, 6.47, 17.53], [0.1, 4.36, 19.86], [2.13, 6.48, 20.07], [0.03, 4.34, 21.98], [2.08, 4.3, 22.46], [0.04, 6.4, 22.56], [2.48, 6.59, 24.04], [-4.06, 16.93, 24.07], [-0.01, 8.62, 6.63], [2.15, 10.77, 6.85], [-0.0, 4.31, 8.75], [-2.16, 4.31, 8.75], [-0.01, 2.16, 8.74], [2.15, 10.77, 10.68], [-0.0, 4.32, 10.91], [-2.16, 2.16, 13.21], [0.0, 4.31, 13.45], [2.16, 10.78, 15.37], [0.0, 2.16, 15.37], [-2.16, 4.31, 15.37], [0.0, 8.62, 17.29], [2.16, 10.78, 17.53], [0.06, 8.26, 19.91], [-2.08, 2.16, 20.08], [0.0, 8.59, 22.04], [2.18, 8.57, 22.12], [0.03, 10.75, 21.55], [1.91, 10.89, 23.96], [-1.36, 4.29, 25.42], [-3.82, 5.01, 48.67], [-7.59, 8.24, 49.38], [-7.03, 7.13, 47.26], [-4.65, 6.67, 47.13], [-4.0, 5.37, 45.14], [-7.64, 8.35, 45.18], [-7.03, 7.11, 43.16], [-4.64, 6.66, 43.16], [-4.0, 5.39, 41.16], [-7.65, 8.38, 41.16], [-7.03, 7.11, 39.17], [-4.64, 6.66, 39.17], [-4.0, 5.39, 37.17], [-7.65, 8.38, 37.17], [-7.03, 7.11, 35.17], [-4.64, 6.66, 35.17], [-4.0, 5.39, 33.18], [-7.65, 8.38, 33.18], [-7.0, 7.1, 31.21], [-4.62, 6.63, 31.15], [-3.96, 5.38, 29.11], [-7.66, 8.42, 29.25], [-2.54, 15.37, 27.74], [-4.6, 6.53, 27.0], [-6.41, 10.19, 48.67], [-1.55, 4.79, 49.38], [-1.0, 3.68, 47.26], [1.39, 3.22, 47.13], [-6.58, 10.54, 45.14], [-1.61, 4.9, 45.18], [-0.99, 3.67, 43.16], [1.39, 3.21, 43.16], [-6.59, 10.56, 41.16], [-1.62, 4.94, 41.16], [-0.99, 3.67, 39.17], [1.39, 3.21, 39.17], [-6.59, 10.56, 37.17], [-1.62, 4.94, 37.17], [-0.99, 3.67, 35.17], [1.39, 3.21, 35.17], [-6.59, 10.56, 33.18], [-1.62, 4.94, 33.18], [-1.0, 3.69, 31.13], [1.39, 3.2, 31.17], [-6.62, 10.61, 29.12], [-1.6, 4.88, 29.06], [-0.98, 3.65, 26.95], [1.43, 3.11, 27.04], [-0.37, 6.74, 48.67], [-4.14, 9.96, 49.38], [-3.58, 8.85, 47.26], [-1.2, 8.39, 47.13], [-0.55, 7.1, 45.14], [-4.19, 10.07, 45.18], [-3.58, 8.84, 43.16], [-1.2, 8.38, 43.16], [-0.56, 7.11, 41.16], [-4.21, 10.11, 41.16], [-3.58, 8.84, 39.17], [-1.2, 8.38, 39.17], [-0.56, 7.11, 37.17], [-4.21, 10.11, 37.17], [-3.58, 8.84, 35.17], [-1.2, 8.38, 35.17], [-0.56, 7.11, 33.18], [-4.21, 10.11, 33.18], [-3.56, 8.83, 31.19], [-1.18, 8.36, 31.16], [-0.62, 7.09, 29.1], [-4.23, 10.13, 29.19], [-3.41, 8.51, 27.6], [-1.13, 8.24, 26.94], [-2.96, 11.91, 48.67], [1.89, 6.52, 49.38], [2.45, 5.4, 47.26], [-3.79, 13.57, 47.13], [-3.14, 12.27, 45.14], [1.84, 6.63, 45.18], [2.46, 5.39, 43.16], [-3.78, 13.55, 43.16], [-3.14, 12.29, 41.16], [1.83, 6.66, 41.16], [2.46, 5.39, 39.17], [-3.78, 13.55, 39.17], [-3.14, 12.29, 37.17], [1.83, 6.66, 37.17], [2.46, 5.39, 35.17], [-3.78, 13.55, 35.17], [-3.14, 12.29, 33.18], [1.83, 6.66, 33.18], [2.45, 5.39, 31.19], [-3.77, 13.54, 31.17], [-3.12, 12.3, 29.14], [1.8, 6.69, 29.19], [-5.94, 13.6, 27.73], [-3.67, 13.4, 26.97], [3.08, 8.46, 48.67], [-0.69, 11.69, 49.38], [-0.14, 10.58, 47.26], [2.25, 10.12, 47.13], [2.9, 8.82, 45.14], [-0.75, 11.8, 45.18], [-0.13, 10.56, 43.16], [2.25, 10.11, 43.16], [2.89, 8.84, 41.16], [-0.76, 11.83, 41.16], [-0.13, 10.56, 39.17], [2.25, 10.11, 39.17], [2.89, 8.84, 37.17], [-0.76, 11.83, 37.17], [-0.13, 10.56, 35.17], [2.25, 10.11, 35.17], [2.89, 8.84, 33.18], [-0.76, 11.83, 33.18], [-0.12, 10.55, 31.19], [2.27, 10.11, 31.19], [2.88, 8.87, 29.17], [-0.74, 11.82, 29.16], [0.13, 10.15, 27.62], [2.41, 9.94, 27.07]], "largest_force_eV_per_A": 0.033}, "notes_on_the_results": {"warnings": ["The joined cell has rearranged, moving an atom of O in Ba₂PbO₄ by 1.9 Å, and another search could end elsewhere.", "The crystals have begun to react or mix, and the values include that. These atoms have lost at least half of their shortest bonds to their own crystal, and are bonded to the other: 1 O of Ba₂PbO₄ (from Pb to Al)."]}, "run_times": ["structure search with the learned potential PET-MAD and D3 (246 atoms): 532 s on 16 vCPUs (AMD EPYC).", "r²SCAN+rVV10 potentials and edges of a bulk crystal in our DFT code, 2 runs (4 to 7 atoms): 7 to 9 s each on 16 vCPUs (Intel Xeon).", "HSE06 band edges of a bulk crystal in our DFT code, 2 runs (4 to 7 atoms): 9 to 12 s each on 16 vCPUs (AMD EPYC, Intel Xeon).", "r²SCAN+rVV10 relaxation of a slab in our DFT code, 5 runs (120 to 246 atoms): 190 to 1,808 s each on 16 vCPUs (Intel Xeon).", "r²SCAN+rVV10 single point of a slab in our DFT code, 5 runs (120 to 246 atoms): 76 to 692 s each on 16 vCPUs (AMD EPYC, Intel Xeon)."]}